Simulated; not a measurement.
{"material": "R3c Ag₃AsS₃(11-20) on R-3m SrCN₂(01-12)", "family": "junctions of semiconductors and insulators", "design": {"substrate": "SrCN2", "film": "Ag3AsS3", "fit": 1}, "method": "One abrupt interface between two stoichiometric slabs in vacuum, at 0 K, with the film strained to the substrate. Indices are on the axes of each space group's standard setting. Each crystal was relaxed beforehand in r²SCAN+rVV10 in VASP. The learned potential PET-MAD ranked its faces and endings, and with D3 chose the arrangement, and but for magnetic metals and some other magnets set the film's thinning and inner displacements and each slab's far face, which DFT holds as they are. r²SCAN+rVV10 in our DFT code (PAW, 480 eV, dipole correction) relaxed up to 6 Å on each side of the interface, and the same atoms of each slab alone, for up to three pairs of endings. The values are those of the pair with the highest work of separation less the cost of its two cuts, which is the potential's less what the bare slabs gain in DFT. Band edges are those of the unstrained bulk crystals in HSE06, plus any spin–orbit shift from r²SCAN in VASP, lined up by the atoms' potentials in each slab's middle, and followed to the interface along any field there.", "check_against_measurements": {"summary": "The valence offsets were compared with published measurements on 103 pairs, whatever face was measured, and the conduction offsets on 40, many of them derived from measured gaps. They were 0.91 and 0.93 eV off (root mean square). Half of the valence offsets were within 0.38 eV, but 19 missed by over 1 eV, and the worst by 3.9 eV. Sorted afterwards, those with a face that is said to be made neutral by a partly filled plane, or with a warning of a field, did no better than predicting no change, and those with a gap of over 6 eV were about 1.2 eV off. The work and the dipole are unchecked. About a fifth of the library was added after this comparison: most of its magnets, ordered alloys and semimetals, every crystal of over 24 atoms, and those with Pr, Nd or a noble gas.", "properties": {"valence offset": {"bar": "missed, with a mean error in a change of 0.92 eV, against a bar of 0.35 and 1.76 for predicting no change", "least_change_taken_as_resolved": "0.95 eV"}, "conduction offset": {"bar": "missed, with a mean error in a change of 0.70 eV, against a bar of 0.35 and 1.42 for predicting no change", "least_change_taken_as_resolved": "0.95 eV"}}}, "known_limit": "Our DFT code often warns that a k-mesh, which is shifted off Γ, lacks the crystal's symmetry. For 107 bulk crystals with that warning, the HSE06 gaps were within 0.1 eV of VASP's. Its effect on the slabs is untested.", "warnings": ["Nothing tests how far the two crystals would react in time, or whether this interface could be grown. Other faces, endings or oxygen contents can give very different values."], "caution": "Some of these results are doubtful; see the notes after them.", "substrate": {"formula": "SrCN2", "space_group": "R-3m", "lattice_lengths_A": [3.952, 3.952, 15.122], "face": "(01-12)", "cells_in_the_ending": 1, "outer_planes_before_relaxing": "N, SrC at 0.5 Å, N at 1.0 Å", "on_the_relaxed_bare_face": "each element's outermost atom lies at a depth of 0.0 Å for N, 0.4 Å for C and 0.4 Å for Sr", "hse06_gap_eV": 4.41, "r2scan_rvv10_gap_without_spin_orbit_coupling_eV": 3.46, "spin_orbit_coupling_included": true, "bare_ionisation_energy_eV": 5.09, "bare_electron_affinity_eV": 0.68}, "film": {"formula": "Ag3AsS3", "space_group": "R3c", "lattice_lengths_A": [10.714, 10.714, 8.835], "face": "(11-20)", "cells_in_the_ending": 1, "outer_planes_before_relaxing": "Ag, AgS₂ at 0.7 Å, Ag at 1.4 Å, As₂S₂ at 2.5 Å", "on_the_relaxed_bare_face": "each element's outermost atom lies at a depth of 0.0 Å for S, 0.6 Å for Ag and 1.8 Å for As", "note": "The lattice lengths are the unstrained crystal's, and the bare levels the strained film's.", "hse06_gap_eV": 1.78, "r2scan_rvv10_gap_without_spin_orbit_coupling_eV": 1.21, "spin_orbit_coupling_included": true, "bare_ionisation_energy_eV": 5.46, "bare_electron_affinity_eV": 3.69}, "fit": "2 cells of Ag₃AsS₃(11-20) on 5 of SrCN₂(01-12), with [1-10-1] along [20-2-1], in 109.3 Å² and 260 atoms; the film is strained by +4.5% and −4.3% in the plane and +0.1% along its normal", "values": {"valence_offset_eV": 1.06, "conduction_offset_eV": -1.58, "work_of_separation_J_per_m2": 0.59, "shortest_distance_across_A": 2.29, "interface_dipole_eV": 1.43, "alignment": "straddling (type I), with the lower conduction edge in Ag₃AsS₃ and the higher valence edge in Ag₃AsS₃"}, "standard_errors": {}, "definitions": {"valence_offset_eV": "The film's valence edge less the substrate's.", "conduction_offset_eV": "The film's conduction edge less the substrate's.", "work_of_separation_J_per_m2": "The energy to part the interface into two relaxed slabs, with the film still strained.", "shortest_distance_across_A": "The shortest distance between an atom of the substrate and one of the film.", "interface_dipole_eV": "How far joining raises the film's levels against the substrate's, from where a common vacuum level puts them."}, "search": ["the learned potential PET-MAD, with D3's dispersion, relaxed 32 placings, and has a work of separation of 0.61 J/m² for this one", "SrCN₂ ends, before relaxing and in one cell of its face, in N, SrC at 0.5 Å, N at 1.0 Å", "Ag₃AsS₃ ends, before relaxing and in one cell of its face, in Ag, AgS₂ at 0.7 Å, Ag at 1.4 Å, As₂S₂ at 2.5 Å"], "other_endings": [], "bonding": "shortest distance across 2.29 Å (Ag–N, the film's atom first); contacts within 1.17 times their covalent radii and 0.7 Å of both atoms' shortest: Ag–N 3.7 per nm² at 2.29–2.36 Å, S–Sr 3.7 per nm² at 3.04–3.33 Å, Ag–Sr 0.9 per nm² at 3.60 Å", "structure": {"cell_A": [[3.952, 5.533, 0.0], [-11.857, 11.066, 0.0], [0.0, 0.0, 57.6]], "symbols": "N Sr C N N Sr C N N Sr C N N Sr C N N Sr C N N Sr C N N Sr C N N Sr C N N Sr C N N Sr C N N Sr C N N Sr C N N Sr C N N Sr C N N Sr C N N Sr C N N Sr C N N Sr C N N Sr C N N Sr C N N Sr C N N Sr C N N Sr C N N Sr C N N Sr C N N Sr C N N Sr C N N Sr C N N Sr C N N Sr C N Ag Ag S S Ag S As As S Ag S S Ag Ag Ag Ag S S Ag S As As S Ag S S Ag Ag Ag Ag S S Ag S As As S Ag S S Ag Ag Ag Ag S S Ag S As As S Ag S S Ag Ag Ag Ag S S Ag S As As S Ag S S Ag Ag Ag Ag S S Ag S As As S Ag S S Ag Ag Ag Ag S S Ag S As As S Ag S S Ag Ag Ag Ag S S Ag S As As S Ag S S Ag Ag Ag Ag S S Ag S As As S Ag S S Ag Ag Ag Ag S S Ag S As As S Ag S S Ag Ag", "substrate_atoms": 120, "positions_from_the_learned_potential_A": [[-7.9, 7.83, 6.85], [-9.88, 9.38, 7.25], [-7.9, 12.2, 7.2], [-7.9, 11.02, 7.59], [-9.88, 9.29, 9.81], [-7.9, 16.46, 10.25], [-5.93, 13.69, 10.29], [-5.93, 12.56, 10.77], [-7.9, 10.72, 12.88], [-5.93, 12.36, 13.39], [-7.9, 15.13, 13.39], [-7.9, 14.01, 13.9], [-5.93, 12.13, 16.0], [-7.9, 13.78, 16.51], [-9.88, 11.01, 16.51], [-9.88, 9.89, 17.01], [-7.89, 8.03, 19.16], [-9.86, 9.69, 19.66], [-7.89, 12.46, 19.69], [-7.9, 11.36, 20.25], [-9.86, 9.47, 22.34], [-7.91, 11.22, 22.85], [-5.83, 13.89, 22.85], [-5.76, 12.76, 23.35], [0.0, 7.83, 6.85], [-1.97, 9.38, 7.25], [-3.95, 6.67, 7.2], [-3.95, 5.49, 7.59], [-1.98, 9.29, 9.81], [-3.95, 10.93, 10.25], [-1.98, 8.16, 10.29], [-1.98, 7.03, 10.77], [-3.95, 5.19, 12.88], [-1.98, 6.83, 13.39], [-3.95, 9.6, 13.39], [-3.95, 8.48, 13.9], [-1.98, 6.6, 16.0], [-3.95, 8.24, 16.51], [-1.98, 11.01, 16.51], [-1.98, 9.89, 17.01], [-0.03, 8.11, 19.13], [-1.97, 9.79, 19.61], [-3.92, 6.99, 19.64], [-3.91, 5.87, 20.15], [-1.91, 9.6, 22.21], [-3.88, 5.72, 22.75], [-1.9, 8.49, 22.73], [-1.9, 7.37, 23.25], [-3.95, 7.83, 6.85], [-5.93, 9.38, 7.25], [-3.95, 12.2, 7.2], [-3.95, 11.02, 7.59], [-5.93, 9.29, 9.81], [-7.9, 10.93, 10.25], [-5.93, 8.16, 10.29], [-5.93, 7.03, 10.77], [-3.95, 10.72, 12.88], [-5.93, 6.83, 13.39], [-7.9, 9.6, 13.39], [-7.9, 8.48, 13.9], [-5.93, 6.6, 16.0], [-7.9, 8.24, 16.51], [-5.93, 11.01, 16.51], [-5.93, 9.89, 17.01], [-3.93, 8.11, 19.14], [-5.93, 9.72, 19.65], [-3.96, 12.48, 19.72], [-3.98, 11.38, 20.28], [-5.95, 9.43, 22.25], [-3.97, 11.03, 22.87], [-5.98, 8.31, 22.76], [-5.99, 7.19, 23.26], [-7.9, 13.37, 6.85], [1.98, 3.84, 7.25], [0.0, 1.14, 7.2], [-7.9, 16.56, 7.59], [1.98, 3.76, 9.81], [0.0, 5.4, 10.25], [-9.88, 13.69, 10.29], [-9.88, 12.56, 10.77], [-7.9, 16.25, 12.88], [-9.88, 12.36, 13.39], [-0.0, 4.07, 13.39], [0.0, 2.94, 13.9], [-9.88, 12.13, 16.0], [0.0, 2.71, 16.51], [1.98, 5.48, 16.51], [1.98, 4.35, 17.01], [-7.89, 13.56, 19.14], [1.96, 4.15, 19.56], [-0.02, 1.34, 19.65], [-0.01, 0.21, 20.13], [1.85, 3.93, 22.11], [3.81, 5.44, 22.7], [1.77, 2.77, 22.49], [-10.15, 12.68, 22.9], [0.0, 2.3, 6.85], [-1.97, 3.84, 7.25], [0.0, 6.67, 7.2], [0.0, 5.49, 7.59], [-1.98, 3.76, 9.81], [-3.95, 5.4, 10.25], [-1.98, 2.62, 10.29], [1.98, 7.03, 10.77], [-0.0, 5.19, 12.88], [1.98, 6.83, 13.39], [-3.95, 4.07, 13.39], [0.0, 8.48, 13.9], [1.98, 6.6, 16.0], [-0.0, 8.24, 16.51], [-1.98, 5.48, 16.51], [-1.98, 4.35, 17.01], [-0.02, 2.46, 19.14], [-1.97, 4.16, 19.64], [-0.01, 6.97, 19.57], [0.0, 5.82, 20.02], [-1.9, 4.16, 22.29], [0.07, 5.79, 22.61], [-1.87, 2.95, 22.56], [-1.85, 1.76, 22.79], [-0.92, 7.92, 50.19], [-2.91, 9.91, 49.99], [1.16, 6.35, 50.26], [-4.61, 4.79, 50.75], [-7.62, 7.12, 49.13], [-2.24, 6.25, 48.79], [1.37, 7.69, 48.49], [-4.51, 6.15, 48.93], [-4.28, 10.51, 48.15], [-1.94, 8.31, 47.45], [0.9, 6.2, 46.81], [-4.69, 4.9, 46.97], [-1.65, 5.03, 46.68], [-2.76, 11.28, 45.91], [-4.94, 8.34, 45.67], [0.55, 7.78, 45.01], [-2.72, 7.74, 44.96], [-0.99, 3.51, 44.85], [-3.68, 5.6, 44.26], [-6.17, 7.69, 43.28], [-2.51, 9.15, 43.17], [-0.53, 5.0, 43.18], [-0.24, 9.07, 43.08], [-5.66, 9.75, 42.11], [-2.96, 7.66, 41.51], [-0.74, 3.59, 41.4], [-5.37, 6.4, 41.35], [-2.97, 4.18, 40.68], [-0.99, 6.95, 40.31], [-3.41, 9.16, 39.65], [1.24, 6.35, 39.59], [-4.94, 4.89, 39.49], [-3.68, 12.52, 38.9], [-2.22, 6.3, 37.92], [1.45, 7.77, 37.81], [-4.48, 6.39, 37.82], [-4.19, 10.46, 37.71], [-1.71, 8.37, 36.74], [0.99, 6.27, 36.14], [-4.7, 4.97, 36.04], [-1.42, 5.01, 35.98], [-2.97, 11.1, 35.31], [-4.94, 8.34, 34.95], [0.55, 7.78, 34.29], [-2.72, 7.74, 34.23], [-0.99, 3.51, 34.13], [-3.68, 5.6, 33.53], [-6.17, 7.69, 32.56], [-2.51, 9.15, 32.45], [-0.53, 5.0, 32.46], [-0.24, 9.07, 32.35], [-5.66, 9.75, 31.38], [-2.96, 7.66, 30.78], [-0.74, 3.59, 30.68], [-5.37, 6.4, 30.62], [-3.01, 4.12, 29.91], [-0.91, 6.88, 29.77], [-3.44, 9.08, 28.61], [1.12, 5.98, 28.84], [-5.01, 4.83, 28.73], [-7.48, 6.98, 28.26], [-2.52, 6.89, 27.41], [1.1, 6.91, 26.77], [-4.45, 5.98, 26.83], [-4.16, 10.76, 26.61], [-1.5, 7.82, 25.43], [1.04, 5.11, 25.44], [-3.78, 4.34, 25.45], [-1.34, 4.59, 25.67], [-6.2, 7.36, 25.59], [-8.82, 10.69, 50.19], [1.04, 1.61, 49.99], [-6.75, 9.11, 50.26], [-8.56, 13.08, 50.75], [0.29, 4.36, 49.13], [-6.19, 14.55, 48.79], [-6.53, 10.46, 48.49], [-8.47, 14.45, 48.93], [-0.32, 2.21, 48.15], [-9.84, 11.08, 47.45], [-7.0, 8.97, 46.81], [-8.64, 13.2, 46.97], [-5.6, 13.33, 46.68], [1.19, 2.98, 45.91], [2.96, 5.57, 45.67], [-7.36, 10.54, 45.01], [-10.62, 10.5, 44.96], [-4.94, 11.81, 44.85], [-7.63, 13.9, 44.26], [1.73, 4.92, 43.28], [-10.41, 11.92, 43.17], [-4.48, 13.3, 43.18], [-8.15, 11.84, 43.08], [2.24, 6.99, 42.11], [-10.86, 10.42, 41.51], [-4.7, 11.89, 41.4], [2.53, 3.63, 41.35], [-6.92, 12.48, 40.68], [-8.89, 9.72, 40.31], [0.55, 0.86, 39.65], [-6.67, 9.12, 39.59], [-8.89, 13.19, 39.49], [0.27, 4.22, 38.9], [-6.17, 14.6, 37.92], [-6.46, 10.54, 37.81], [-8.43, 14.69, 37.82], [-0.24, 2.16, 37.71], [-9.62, 11.14, 36.74], [-6.91, 9.04, 36.14], [-8.65, 13.27, 36.04], [-5.37, 13.31, 35.98], [0.99, 2.8, 35.31], [2.96, 5.57, 34.95], [-7.36, 10.54, 34.29], [-10.62, 10.5, 34.23], [-4.94, 11.81, 34.13], [-7.63, 13.9, 33.53], [1.73, 4.92, 32.56], [-10.41, 11.92, 32.45], [-4.48, 13.3, 32.46], [-8.15, 11.84, 32.35], [2.24, 6.99, 31.38], [-10.86, 10.42, 30.78], [-4.7, 11.89, 30.68], [2.53, 3.63, 30.62], [-6.98, 12.4, 29.96], [-8.67, 9.75, 29.73], [0.41, 0.79, 28.88], [-6.41, 9.15, 28.83], [-9.0, 13.13, 28.8], [-0.03, 3.81, 28.19], [-6.11, 14.62, 27.47], [-6.39, 10.78, 27.15], [-8.36, 14.66, 27.21], [-0.57, 1.81, 26.84], [-9.35, 11.21, 26.5], [-7.16, 9.66, 25.39], [-8.39, 13.27, 25.45], [-5.27, 13.16, 25.56], [0.94, 2.06, 25.01]], "relaxed_positions_A": [[-7.9, 7.83, 6.85], [-9.88, 9.38, 7.25], [-7.9, 12.2, 7.2], [-7.9, 11.02, 7.59], [-9.88, 9.29, 9.81], [-7.9, 16.46, 10.25], [-5.93, 13.69, 10.29], [-5.93, 12.56, 10.77], [-7.9, 10.72, 12.88], [-5.93, 12.36, 13.39], [-7.9, 15.13, 13.39], [-7.9, 14.01, 13.9], [-5.93, 12.13, 16.0], [-7.9, 13.78, 16.51], [-9.88, 11.01, 16.51], [-9.88, 9.89, 17.01], [-7.88, 8.02, 19.13], [-9.86, 9.68, 19.66], [-7.88, 12.45, 19.67], [-7.89, 11.34, 20.21], [-9.83, 9.45, 22.3], [-7.9, 11.22, 22.82], [-5.8, 13.87, 22.81], [-5.73, 12.74, 23.3], [0.0, 7.83, 6.85], [-1.97, 9.38, 7.25], [-3.95, 6.67, 7.2], [-3.95, 5.49, 7.59], [-1.98, 9.29, 9.81], [-3.95, 10.93, 10.25], [-1.98, 8.16, 10.29], [-1.98, 7.03, 10.77], [-3.95, 5.19, 12.88], [-1.98, 6.83, 13.39], [-3.95, 9.6, 13.39], [-3.95, 8.48, 13.9], [-1.98, 6.6, 16.0], [-3.95, 8.24, 16.51], [-1.98, 11.01, 16.51], [-1.98, 9.89, 17.01], [-0.04, 8.09, 19.12], [-1.96, 9.79, 19.6], [-3.9, 6.98, 19.61], [-3.89, 5.84, 20.09], [-1.89, 9.58, 22.17], [-3.88, 5.73, 22.69], [-1.9, 8.47, 22.69], [-1.91, 7.36, 23.22], [-3.95, 7.83, 6.85], [-5.93, 9.38, 7.25], [-3.95, 12.2, 7.2], [-3.95, 11.02, 7.59], [-5.93, 9.29, 9.81], [-7.9, 10.93, 10.25], [-5.93, 8.16, 10.29], [-5.93, 7.03, 10.77], [-3.95, 10.72, 12.88], [-5.93, 6.83, 13.39], [-7.9, 9.6, 13.39], [-7.9, 8.48, 13.9], [-5.93, 6.6, 16.0], [-7.9, 8.24, 16.51], [-5.93, 11.01, 16.51], [-5.93, 9.89, 17.01], [-3.92, 8.11, 19.13], [-5.93, 9.71, 19.64], [-3.96, 12.46, 19.7], [-3.98, 11.37, 20.26], [-5.95, 9.42, 22.21], [-3.95, 11.01, 22.85], [-5.97, 8.3, 22.7], [-5.97, 7.17, 23.2], [-7.9, 13.37, 6.85], [1.98, 3.84, 7.25], [0.0, 1.14, 7.2], [-7.9, 16.56, 7.59], [1.98, 3.76, 9.81], [0.0, 5.4, 10.25], [-9.88, 13.69, 10.29], [-9.88, 12.56, 10.77], [-7.9, 16.25, 12.88], [-9.88, 12.36, 13.39], [0.0, 4.07, 13.39], [0.0, 2.94, 13.9], [-9.88, 12.13, 16.0], [0.0, 2.71, 16.51], [1.98, 5.48, 16.51], [1.98, 4.35, 17.01], [-7.88, 13.55, 19.12], [1.96, 4.12, 19.56], [-0.01, 1.3, 19.63], [-0.01, 0.18, 20.13], [1.85, 3.92, 22.09], [3.83, 5.42, 22.73], [1.77, 2.76, 22.46], [-10.14, 12.66, 22.85], [0.0, 2.3, 6.85], [-1.97, 3.84, 7.25], [0.0, 6.67, 7.2], [0.0, 5.49, 7.59], [-1.98, 3.76, 9.81], [-3.95, 5.4, 10.25], [-1.98, 2.62, 10.29], [1.98, 7.03, 10.77], [0.0, 5.19, 12.88], [1.98, 6.83, 13.39], [-3.95, 4.07, 13.39], [0.0, 8.48, 13.9], [1.98, 6.6, 16.0], [0.0, 8.24, 16.51], [-1.98, 5.48, 16.51], [-1.98, 4.35, 17.01], [-0.01, 2.42, 19.12], [-1.96, 4.1, 19.64], [-0.03, 6.93, 19.54], [-0.01, 5.78, 19.97], [-1.91, 4.15, 22.27], [0.06, 5.78, 22.58], [-1.87, 2.93, 22.51], [-1.84, 1.73, 22.72], [-0.93, 7.87, 50.15], [-2.93, 9.86, 49.95], [1.14, 6.29, 50.22], [-4.63, 4.73, 50.7], [-7.63, 7.07, 49.09], [-2.25, 6.2, 48.75], [1.36, 7.64, 48.44], [-4.53, 6.1, 48.88], [-4.29, 10.46, 48.11], [-1.95, 8.26, 47.4], [0.89, 6.15, 46.77], [-4.7, 4.85, 46.93], [-1.66, 4.98, 46.63], [-2.78, 11.23, 45.86], [-4.96, 8.28, 45.63], [0.53, 7.73, 44.97], [-2.73, 7.68, 44.91], [-1.0, 3.45, 44.81], [-3.7, 5.55, 44.21], [-6.19, 7.64, 43.24], [-2.52, 9.1, 43.13], [-0.54, 4.95, 43.14], [-0.26, 9.02, 43.03], [-5.68, 9.7, 42.06], [-2.97, 7.6, 41.46], [-0.76, 3.54, 41.36], [-5.39, 6.35, 41.3], [-2.98, 4.13, 40.63], [-1.0, 6.9, 40.26], [-3.42, 9.11, 39.6], [1.22, 6.3, 39.55], [-4.95, 4.84, 39.45], [-3.7, 12.47, 38.85], [-2.23, 6.25, 37.87], [1.43, 7.72, 37.76], [-4.5, 6.34, 37.78], [-4.21, 10.41, 37.67], [-1.73, 8.32, 36.7], [0.98, 6.22, 36.1], [-4.71, 4.92, 35.99], [-1.44, 4.96, 35.94], [-2.98, 11.05, 35.27], [-4.96, 8.28, 34.9], [0.53, 7.73, 34.24], [-2.73, 7.68, 34.19], [-1.0, 3.45, 34.08], [-3.7, 5.55, 33.49], [-6.19, 7.64, 32.51], [-2.52, 9.1, 32.4], [-0.54, 4.95, 32.41], [-0.26, 9.02, 32.3], [-5.68, 9.7, 31.34], [-2.97, 7.6, 30.73], [-0.76, 3.54, 30.63], [-5.39, 6.35, 30.57], [-3.01, 4.07, 29.85], [-0.88, 6.88, 29.76], [-3.47, 8.99, 28.59], [1.1, 5.93, 28.79], [-5.03, 4.75, 28.7], [-7.51, 6.91, 28.23], [-2.57, 6.79, 27.37], [1.08, 6.88, 26.72], [-4.52, 5.9, 26.79], [-4.2, 10.67, 26.58], [-1.49, 7.75, 25.43], [0.99, 5.06, 25.4], [-3.87, 4.3, 25.37], [-1.41, 4.6, 25.65], [-6.21, 7.34, 25.54], [-8.84, 10.63, 50.15], [1.03, 1.56, 49.95], [-6.76, 9.06, 50.22], [-8.58, 13.03, 50.7], [0.27, 4.31, 49.09], [-6.21, 14.5, 48.75], [-6.55, 10.41, 48.44], [-8.48, 14.4, 48.88], [-0.34, 2.16, 48.11], [-9.86, 11.03, 47.4], [-7.02, 8.91, 46.77], [-8.65, 13.15, 46.93], [-5.61, 13.28, 46.63], [1.18, 2.93, 45.86], [2.95, 5.52, 45.63], [-7.37, 10.49, 44.97], [-10.64, 10.45, 44.91], [-4.95, 11.75, 44.81], [-7.65, 13.85, 44.21], [1.72, 4.87, 43.24], [-10.43, 11.87, 43.13], [-4.5, 13.25, 43.14], [-8.16, 11.79, 43.03], [2.22, 6.94, 42.06], [-10.88, 10.37, 41.46], [-4.71, 11.84, 41.36], [2.52, 3.58, 41.3], [-6.93, 12.43, 40.63], [-8.91, 9.67, 40.26], [0.53, 0.81, 39.6], [-6.68, 9.07, 39.55], [-8.91, 13.14, 39.45], [0.26, 4.17, 38.85], [-6.19, 14.55, 37.87], [-6.47, 10.49, 37.76], [-8.45, 14.64, 37.78], [-0.26, 2.11, 37.67], [-9.63, 11.09, 36.7], [-6.93, 8.99, 36.1], [-8.66, 13.22, 35.99], [-5.39, 13.26, 35.94], [0.97, 2.75, 35.27], [2.95, 5.52, 34.9], [-7.37, 10.49, 34.24], [-10.64, 10.45, 34.19], [-4.95, 11.75, 34.08], [-7.65, 13.85, 33.49], [1.72, 4.87, 32.51], [-10.43, 11.87, 32.4], [-4.5, 13.25, 32.41], [-8.16, 11.79, 32.3], [2.22, 6.94, 31.34], [-10.88, 10.37, 30.73], [-4.71, 11.84, 30.63], [2.52, 3.58, 30.57], [-7.01, 12.29, 29.92], [-8.68, 9.69, 29.69], [0.4, 0.78, 28.85], [-6.44, 9.08, 28.76], [-9.01, 13.1, 28.75], [-0.1, 3.78, 28.15], [-6.09, 14.59, 27.42], [-6.43, 10.71, 27.1], [-8.34, 14.63, 27.17], [-0.59, 1.78, 26.79], [-9.38, 11.2, 26.46], [-7.2, 9.61, 25.33], [-8.37, 13.26, 25.41], [-5.2, 13.08, 25.55], [0.98, 2.1, 25.01]], "largest_force_eV_per_A": 0.152}, "notes_on_the_results": {"warnings": ["The joined cell has rearranged, moving an atom of Ag in Ag₃AsS₃ by 2.2 Å, and another search could end elsewhere.", "Alone, the slab of Ag₃AsS₃ has rearranged, moving an atom of Ag by 1.3 Å. Its bare levels are that slab's, and the work is measured against it."]}, "run_times": ["structure search with the learned potential PET-MAD and D3 (260 atoms): 631 s on 16 vCPUs (Intel Xeon).", "r²SCAN+rVV10 potentials and edges of a bulk crystal in our DFT code, 2 runs (4 to 14 atoms): 8 to 33 s each on 16 vCPUs (AMD EPYC).", "HSE06 band edges of a bulk crystal in our DFT code, 2 runs (4 to 14 atoms): 6 to 117 s each on 16 vCPUs (AMD EPYC).", "r²SCAN+rVV10 relaxation of a slab in our DFT code (260 atoms): 1,724 s on 60 vCPUs (Intel Xeon).", "r²SCAN+rVV10 single point of a slab in our DFT code (260 atoms): 343 s on 60 vCPUs (Intel Xeon).", "r²SCAN+rVV10 relaxation of a slab in our DFT code, 2 runs (120 to 140 atoms): 107 to 299 s each on 16 vCPUs (AMD EPYC).", "r²SCAN+rVV10 single point of a slab in our DFT code, 2 runs (120 to 140 atoms): 142 to 181 s each on 16 vCPUs (Intel Xeon)."]}